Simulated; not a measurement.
{"subject": "a clean grain boundary", "material": "MoP (WC type)", "boundary": "(10-12) twin boundary", "method": "Plane-wave PAW DFT in our DFT code, at 0 K, without vibrations or spin–orbit coupling. The cell is a periodic bicrystal of 36 atoms, with two equivalent boundaries about 13 Å apart. r²SCAN relaxed its atoms (to 0.01 eV/Å, from a shaken start in place of the program's test for saddles) and its third vector, with the other two held at r²SCAN's bulk lattice. The boundary's energy is the bicrystal's excess over the perfect crystal, on the same k-points in the plane. The work of separation is the energy to part one boundary into two faces in the same repeat, so it has no plastic work and no larger reconstruction. The faces are as the cut leaves them, and may keep part of the boundary. r²SCAN relaxed the faces on a coarser mesh, and their energy is on the bicrystal's. The values in PBEsol and RPBE are single points on r²SCAN's structures, scaled evenly to each method's own bulk volume. The bicrystal's mesh has 168 k-points, a Gaussian smearing of 0.15 eV is extrapolated to none, and the smooth cutoff's middle is 450 eV in r²SCAN, 450 eV in PBEsol and 450 eV in RPBE. The search for lower electronic states was on for these energies.", "search": "Potentials only proposed the structures. 921 trials, many with annealing, varied the grains' slide and the boundary's number of atoms, in repeats of up to 3 coincidence cells, at the crystal's own composition. Most ran on the learned potential NEP89, and the learned potential PET-MAD ranked the best. The first two searches, which were independent, ended on the same energy. r²SCAN relaxed 5 candidates, and this is the lowest that ended soundly, or the simplest within 0.003 J/m² plus 0.7% of it. The cut is the weakest that the potential found among 18 flat and wavy ones, with the two weakest compared in r²SCAN.", "lab_check": "Our energies of conducting compounds' boundaries have no lab check, as we found no usable measurement.", "our_tests": "These are of samples from all our crystals. Of 62 boundaries searched again, about three times as long and from other seeds, 4 fell by 3 to 5% in energy and no other by over 1%. In 30, grains 1.7 times as thick changed the energy by 1.3% on average (at most 6.5%), and the excess volume by 0.03 Å (10% of its mean). Relaxing 13 again, with no symmetry and the program's own tolerances and test for saddles, left 12 within 0.5%, while one grain of the other transformed. On six, VASP's r²SCAN was within 3% of our DFT code's in the work of separation, and in the energy within 4%, or 0.003 J/m² for a twin of 0.02.", "doubts": ["Its work of separation is an upper bound, as a larger repeat or a further search may find a weaker cut."], "geometry": {"relation": "The upper grain is the lower one turned by 180° about the boundary's normal.", "disorientation_deg": 83, "lower_grain's_directions": {"x": "[1-210]", "y": "[10-1-1]"}, "r²SCAN_lattice_constants_A": [3.235, 3.235, 3.181], "in_series": ["twins by 180° on planes through [1-210], at 60° (twice the plane's angle to (0001))", "twins by 180° about the boundary's normal"]}, "boundary_energy_J_m2": {"r²SCAN": 1.36, "PBEsol": 1.297, "RPBE": 1.189}, "work_of_separation_J_m2": {"r²SCAN": 3.71, "PBEsol": 4.18, "RPBE": 3.12}, "agreement": "The methods agree on the sign of the boundary's energy, and span 13% of r²SCAN's value. The methods agree on the sign of the work of separation, and span 29% of r²SCAN's value.", "r²SCAN_plain_faces": {"about": "r²SCAN relaxed the perfect crystal's slab, 14 Å thick or more and in its smallest repeat, at the flat cut on this plane that the potential found weakest. Where the grains' planes differ, it's the mean of their two slabs. The work to those faces is the work of that cleaving less the boundary's energy.", "work_of_cleaving_the_perfect_crystal_J_m2": 5.07, "work_of_separation_to_those_faces_J_m2": 3.71}, "r²SCAN_form": {"about": "A bond joins unlike atoms within 3.07 Å, so any between like atoms go uncounted. An atom is disturbed if its nearest shells, of twelve or more atoms, lie, as a root mean square, over a tenth of the shortest bond from their places in either grain. A hole's radius is the distance from its middle to the nearest nucleus. Counts are for one boundary.", "excess_volume_A3_per_A2": 0.08, "repeat_in_coincidence_cells": 1, "repeat's_area_A2": 20.8, "the_boundary's_plane_is": "no mirror or glide plane", "disturbed_atoms_per_nm2": 28.8, "net_bonds_missing_per_nm2": 9.6, "bonds_cut_in_separation_per_nm2": 19.2, "shortest_distances_A": {"bicrystal": {"Mo–Mo": 2.91, "Mo–P": 2.36, "P–P": 2.84}, "bulk": {"Mo–Mo": 3.18, "Mo–P": 2.45, "P–P": 3.18}}, "roomiest_hole's_radius_A": {"bicrystal": 2.06, "bulk": 2.03}}, "r²SCAN_sites": {"about": "The 9 most disturbed of the boundary's unlike sites, and then the bulk's.", "columns": ["element", "height_over_the_boundary_A", "in_each_repeat", "bonds", "shortest_bond_A", "mean_bond_A", "voronoi_volume_A3", "bader_charge_e"], "rows": [["P", 0.07, 1, 5, 2.37, 2.45, 15.0, -0.73], ["Mo", -0.44, 1, 5, 2.43, 2.48, 15.2, 0.77], ["Mo", 1.21, 1, 5, 2.36, 2.39, 14.0, 0.66], ["P", -1.4, 1, 5, 2.38, 2.42, 14.2, -0.68], ["P", 1.45, 1, 6, 2.36, 2.48, 14.9, -0.81], ["Mo", -1.75, 1, 6, 2.38, 2.47, 14.7, 0.82], ["Mo", 2.32, 1, 6, 2.45, 2.49, 15.0, 0.83], ["P", -2.69, 1, 6, 2.43, 2.46, 14.6, -0.87], ["P", 3.01, 1, 6, 2.39, 2.44, 14.1, -0.81], ["Mo", "bulk", null, 6, 2.45, 2.45, 14.4, 0.81], ["P", "bulk", null, 6, 2.45, 2.45, 14.4, -0.81]]}, "r²SCAN_other_forms": [{"repeat_in_coincidence_cells": 2, "boundary_energy_J_m2": 1.611, "excess_volume_A3_per_A2": 0.44}, {"repeat_in_coincidence_cells": 1, "boundary_energy_J_m2": 1.614, "excess_volume_A3_per_A2": 0.27}], "r²SCAN_structure": {"about": "The relaxed bicrystal, in Cartesian Å. One boundary lies at z = 12.53, and the other at about 0.", "cell": [[3.235, 0.0, 0.0], [0.0, 6.444, 0.0], [0.0, 0.0, 25.07]], "atoms": ["P 0.81 2.05 0.07", "Mo 2.43 0.74 1.21", "P 2.43 4.84 1.45", "Mo 0.81 3.21 2.32", "P 0.81 0.78 3.01", "Mo 2.43 5.61 3.84", "P 2.43 3.23 4.22", "Mo 0.81 1.66 5.22", "P 0.81 5.67 5.68", "Mo 2.43 4.06 6.57", "P 2.43 1.66 7.06", "Mo 0.81 0.08 8.00", "P 0.81 4.12 8.40", "Mo 2.43 2.52 9.33", "P 2.43 0.12 9.85", "Mo 0.81 4.92 10.78", "P 0.81 2.57 11.14", "Mo 2.43 1.03 12.10", "P 2.43 4.40 12.61", "Mo 0.81 5.70 13.75", "P 0.81 1.61 13.98", "Mo 2.43 3.23 14.86", "P 2.43 5.66 15.54", "Mo 0.81 0.84 16.38", "P 0.81 3.22 16.76", "Mo 2.43 4.78 17.76", "P 2.43 0.78 18.21", "Mo 0.81 2.39 19.11", "P 0.81 4.78 19.60", "Mo 2.43 6.37 20.53", "P 2.43 2.32 20.94", "Mo 0.81 3.92 21.86", "P 0.81 6.33 22.38", "Mo 2.43 1.52 23.32", "P 2.43 3.87 23.67", "Mo 0.81 5.41 24.63"]}, "run_times": ["search for the boundary's low forms, on the learned potential NEP89 (in LAMMPS) and the learned potential PET-MAD, 2 runs: 320 to 331 s each on 16 vCPUs (AMD EPYC).", "r²SCAN relaxation of the bulk, in our DFT code (2 atoms): 25 s on 16 vCPUs (AMD EPYC).", "r²SCAN relaxation of one form of the boundary, with single points of it and of the perfect crystal, in our DFT code, 5 runs (18 to 80 atoms): 215 to 359 s each on 16 vCPUs (AMD EPYC, AMD EPYC 9755, Intel Xeon, Intel Xeon 6975P-C).", "r²SCAN single points of the bicrystal and the perfect crystal, in our DFT code, 3 runs (18 to 76 atoms): 372 to 585 s each on 16 vCPUs (AMD EPYC, Intel Xeon).", "search for the weakest cut, on the learned potential PET-MAD (36 atoms): 40 s on 16 vCPUs (AMD EPYC).", "r²SCAN relaxation and single point of the cleaved cell, in our DFT code, 2 runs (36 atoms): 802 to 1,543 s each on 16 vCPUs (Intel Xeon).", "PBEsol relaxation of the bulk, in our DFT code (2 atoms): 21 s on 16 vCPUs (AMD EPYC).", "PBEsol single points of the bicrystal and the perfect crystal, in our DFT code (18 atoms): 349 s on 16 vCPUs (Intel Xeon).", "PBEsol single point of the cleaved cell, in our DFT code (36 atoms): 271 s on 16 vCPUs (Intel Xeon).", "RPBE relaxation of the bulk, in our DFT code (2 atoms): 25 s on 16 vCPUs (AMD EPYC).", "RPBE single points of the bicrystal and the perfect crystal, in our DFT code (18 atoms): 104 s on 16 vCPUs (AMD EPYC).", "RPBE single point of the cleaved cell, in our DFT code (36 atoms): 241 s on 16 vCPUs (Intel Xeon).", "search for the perfect crystal's weakest flat cut, on the learned potential PET-MAD (22 atoms): 17 s on 8 vCPUs (AMD EPYC).", "r²SCAN relaxation and single point of the cleaved cell, in our DFT code (22 atoms): 550 s on 8 vCPUs (Intel Xeon)."]}